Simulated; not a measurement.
{"formula": "Hf5TaRu6", "space_group": "Immm", "property": "plasma frequency and Fermi velocity", "method": {"name": "r²SCAN", "program": "The DFT code and BoltzTraP2 26.3.1", "known_error": "In our tests on 28 metals, its plasma frequencies missed the measured ones by 13% in the median and were mostly too high, most of all in the magnets Fe and FeSn, at 1.7 and 2.6 times the measured."}, "notes": ["BoltzTraP2 interpolated the bands from 1178 irreducible k-points. The sums over the Fermi surface are at 300 K, without spin–orbit coupling. The plasma frequency is Drude's, unscreened. All electrons are taken to have one mean free path λ, which isn't calculated. Correlations that make electrons heavier are left out."], "structure": {"cell": {"a": 4.548, "b": 6.431, "c": 13.642}, "sites": [["Hf", "2a", 0, 0, 0], ["Hf", "4i", 0, 0, 0.334], ["Hf", "4j", 0.5, 0, 0.1669], ["Ta", "2d", 0.5, 0, 0.5], ["Ru", "4h", 0, 0.2456, 0.5], ["Ru", "8l", 0, 0.2523, 0.1647]], "relaxed_in": "r²SCAN", "starting_structure": "a guess, made by putting other elements into another crystal's structure, and relaxing or resizing it with learned potentials"}, "values": {"plasma_frequency_eV": 4.14, "rms_fermi_velocity_1e5_m_per_s": 5.58, "resistivity_times_mean_free_path_1e-16_ohm_m2": 18.1, "lowest_plasma_frequency_eV": 4.0, "highest_plasma_frequency_eV": 4.4, "resistivity_times_mean_free_path_along_best_axis_1e-16_ohm_m2": 16.7, "resistivity_times_mean_free_path_along_worst_axis_1e-16_ohm_m2": 18.9}, "ground_state": {"method": "r²SCAN", "program": "dft", "energy_above_hull_meV_per_atom": 12, "magnetic_order": "none"}, "notes_on_the_results": {"notes": ["The plasma frequency is 4.40 eV along b, 4.02 along a and 4.00 along c, with a root mean square of 4.14. On their own k-mesh, these sums have 0.35 states per eV and atom at the Fermi level.", "The resistivity times λ is 16.7 × 10⁻¹⁶ Ω m² along b, 18.9 along c and 18.9 along a, with a harmonic mean of 18.1."]}, "run_times": {"this_property": ["r²SCAN single point with band energies, 8 runs (12 atoms, 240 k-points): from 10 s (bands at 77 k-points) to 66 s (bands at 320 k-points) on 16 vCPUs, summing to 4.2 min.", "BoltzTraP2, band interpolation and Boltzmann transport, 4 runs (12 atoms, 11 bands): from 5 s (77 irreducible k-points) to 15 s (1,178 irreducible k-points) on 4 vCPUs (AMD EPYC), summing to 35 s.", "Together these used 69 vCPU-minutes."]}}